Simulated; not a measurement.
{"formula": "KGe2Se4", "space_group": "Cm", "property": "effective masses", "method": {"name": "r²SCAN+rVV10 without spin–orbit coupling or phonons, as the bare bands' conductivity masses, averaged over each edge's carriers at 300 K", "program": "The DFT code and BoltzTraP2 26.3.1", "known_error": "In our tests against HSE06 with spin–orbit coupling, r²SCAN's mean masses were 8% off for the electrons of 12 semiconductors and 13% off for the holes of nine, which were mostly too light."}, "notes": ["A carrier's mass is the harmonic mean over directions.", "The distance to the next band is the least at one k-point, among the states within 0.1 eV of the edge.", "Coordinates of k are in the reciprocal axes of the conventional cell.", "The remaining notes are on the crystal's structure and ground state.", "The gap in r²SCAN+rVV10 is typically 20 to 30% too narrow, by our tests."], "caution": "Some of these results are doubtful; see the notes after them.", "values": {"electron_mass_mₑ": 0.56, "electron_masses_by_direction_mₑ": {"at 9° from c": 0.41, "at 9° from the normal to the bc plane": 0.51, "along b": 1.1}, "electron_density_of_states_mass_mₑ": 0.9, "effective_density_of_conduction_states_at_300_K_per_cm3": 2.1e+19, "conduction_bottom_at": "near k = (0.41, 0, 0.01)", "distance_to_the_next_conduction_band_eV": 0.53, "hole_mass_mₑ": 3.0, "hole_masses_by_direction_mₑ": {"along [101]": 1.6, "along b": 3.6, "at 6° from [10−1]": 9.7}, "hole_density_of_states_mass_mₑ": 7.0, "effective_density_of_valence_states_at_300_K_per_cm3": 4.7e+20, "valence_top_at": "zone-boundary point k = (0.5, 0.5, −0.5)", "distance_to_the_next_valence_band_eV": 0.13}, "structure": {"cell": {"a": 6.335, "b": 18.186, "c": 7.015, "beta": 96.3}, "sites": [["K", "4b", 0, 0.1533, 0], ["Ge", "2a", 0.4199, 0, 0.57], ["Ge", "2a", 0.4943, 0, 0.0823], ["Ge", "4b", 0.4963, 0.1902, 0.4014], ["Se", "2a", 0.1968, 0, 0.2843], ["Se", "2a", 0.1997, 0, 0.8159], ["Se", "4b", 0.008, 0.3348, 0.0822], ["Se", "4b", 0.1503, 0.196, 0.5133], ["Se", "4b", 0.1744, 0.4031, 0.5974]], "relaxed_in": "r²SCAN+rVV10", "starting_structure": "a guess, made by putting other elements into another crystal's structure, and relaxing or resizing it with learned potentials"}, "ground_state": {"method": "r²SCAN+rVV10", "program": "dft", "energy_above_hull_meV_per_atom": 0, "magnetic_order": "none"}, "notes_on_the_results": {"notes": ["HSE06 puts the valence top at zone-boundary point k = (0, 1, 0), so the holes' masses may differ from these.", "The remaining notes are on the crystal's structure and ground state.", "Learned potentials relaxed some other structures of this formula and put them higher, and DFT didn't calculate them, so one may still be lower."]}, "run_times": {"this_property": ["r²SCAN+rVV10 single point with band energies, 5 runs (14 atoms, 24 k-points): from 23 s (bands at 47 k-points) to 80 s (bands at 320 k-points) on 16 vCPUs (Intel Xeon), summing to 4.8 min.", "r²SCAN+rVV10 single point with band energies, 2 runs (14 atoms, 24 k-points): 22 s (bands at 1 k-point) and 41 s (bands at 16 k-points) on 4 vCPUs (Intel Xeon).", "BoltzTraP2, band interpolation and Boltzmann transport (14 atoms, 4 bands, 556 irreducible k-points): 22 s on 4 vCPUs (Intel Xeon).", "Together these used 82 vCPU-minutes."]}}